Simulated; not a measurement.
{"formula": "Zr4BTe4", "space_group": "C2/m", "property": "Bader charges", "method": {"name": "r²SCAN, with Bader's analysis of the density", "program": "our DFT code", "known_error": "In our tests on over 100 crystals, our DFT code's and VASP's mean charges of an element differed by 0.01 e in the median, and by about 0.3 e at most, in perchlorates, where our DFT code's match a calculation with all the electrons."}, "notes": ["Sites are numbered by element in the order of the structure's list, and are given only where an element's atoms differ by 0.05 e or more.", "A Bader charge is not an oxidation state: in a salt it's usually smaller, and in an alloy it also counts how the atoms share the space.", "Our own script averages the atoms' charges, and gives any maximum of the density on a bond between two like atoms of a non-metal or metalloid to those atoms.", "Electrons between the atoms, as in an electride, count as an atom's unless the density has a maximum there.", "The values leave out spin–orbit coupling."], "values": {"mean_charges_e": {"Zr": 1.6, "B": -2.25, "Te": -1.04}, "charges_of_unlike_sites_e": {"Te1": -1.1, "Te2": -0.98}, "mean_basin_volumes_Å3": {"Zr": 15.2, "B": 19.1, "Te": 35.6}}, "structure": {"cell": {"a": 13.587, "b": 3.824, "c": 10.005, "beta": 121.17}, "sites": [["Zr", "4i", 0.1699, 0, 0.2501], ["Zr", "4i", 0.4256, 0, 0.0792], ["B", "2a", 0, 0, 0], ["Te", "4i", 0.1901, 0, 0.8006], ["Te", "4i", 0.3955, 0, 0.5933]], "relaxed_in": "r²SCAN", "starting_structure": "a guess, made by putting other elements into another crystal's structure, and relaxing or resizing it with learned potentials"}, "ground_state": {"method": "r²SCAN", "program": "our DFT code", "energy_above_hull_meV_per_atom": 9, "magnetic_order": "none"}, "run_times": {"this_property": ["Our DFT code, r²SCAN single point with Bader charges (9 atoms, 432 k-points): 17 s on 16 vCPUs (AMD EPYC)."]}}